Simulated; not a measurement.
{"formula": "Ra3Bi2MgO9", "space_group": "P-3m1", "property": "band gap", "method": {"name": "HSE06, without phonons or spin–orbit coupling, but for the values that name the coupling", "program": "dft", "known_error": "In our tests on 27 semiconductors to which it gave under 1 eV, HSE06 missed the measured gap by 0.2 eV on average."}, "notes": ["The change that spin–orbit coupling makes to the gap is from HSE06 made self-consistent with it.", "In our tests on 16 gaps under 4 eV, HSE06 with the coupling was 0.2 eV narrower than measured on average, and it can be 1 eV narrower in an ionic crystal.", "The remaining notes are on the crystal's structure and ground state.", "Nearly all the compounds of Ra from which the hull is built are copies of like elements' compounds, so a missing competing phase is likelier than usual."], "caution": "The crystal's structure or ground state is in some doubt; see the notes after the results.", "values": {"band_gap_eV": 0.47, "gap_type": "direct", "valence_top_at": "Γ", "conduction_bottom_at": "Γ", "least_direct_gap_eV": 0.47, "band_gap_with_spin_orbit_eV": 0.37, "least_direct_gap_with_spin_orbit_eV": 0.37}, "structure": {"cell": {"a": 6.013, "c": 7.377}, "sites": [["Ra", "1a", 0, 0, 0], ["Ra", "2d", "1/3", "2/3", 0.3392], ["Bi", "2d", "1/3", "2/3", 0.8216], ["Mg", "1b", 0, 0, 0.5], ["O", "3e", 0.5, 0, 0], ["O", "6i", 0.1669, 0.8331, 0.6691]], "relaxed_in": "r²SCAN", "starting_structure": "a guess, made by putting other elements into another crystal's structure, with its cell estimated from like compounds, by learned potentials and a fit to DFT's volumes"}, "ground_state": {"method": "r²SCAN", "program": "dft", "energy_above_hull_meV_per_atom": 0, "band_gap_eV": 0.0, "band_gap_with_spin_orbit_eV": 0.0, "magnetic_order": "none"}, "notes_on_the_results": {"notes": ["The remaining notes are on the crystal's structure and ground state.", "The ground state's bands, in r²SCAN, touch or overlap only slightly, and that functional can close a real gap.", "Spin–orbit coupling takes the ground state's density of states at the Fermi level from 0.04 to 0.00 per eV per atom."]}, "run_times": {"this_property": ["HSE06 single point with band energies, 4 runs (15 atoms): from 34 s (72 k-points, bands at 3 k-points) to 56 s (100 k-points, bands at 5 k-points) on 32 vCPUs (Intel Xeon), summing to 2.8 min.", "HSE06+SOC single point with band energies, 3 runs (15 atoms, 72 k-points): from 23 min (bands at 2 k-points) to 36 min (bands at 3 k-points) on 32 vCPUs (Intel Xeon), summing to 91 min.", "Together these used 50 vCPU-hours."]}}